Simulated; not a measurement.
{"formula": "Ba3Sr2Ti5O15", "space_group": "C2/m", "property": "relaxed structure and ground state", "method": {"name": "revPBE+D3", "program": "dft", "in_general": "The crystal is relaxed with density functional theory in a plane-wave PAW code, using revPBE+D3, with spin. That is revPBE, a GGA functional, with the D3(BJ) correction for dispersion forces. DFT starts from a learned potential's guess (PET-MAD or PET-OMat) where that lies near the starting structure, and from the starting structure too where the guess goes far. A few collinear magnetic orders are tried wherever a moment survives, and the relaxation keeps the starting symmetry unless such an order lowers it. All this is at 0 K, for perfectly ordered crystals, without zero-point energy, spin–orbit coupling or a Hubbard U.", "caveats": ["The real crystal has Ba and Sr at random. This is an ordered model of it, in a supercell of five formula units, which isn't cubic."]}, "structure": {"cell": {"a": 16.795, "b": 5.603, "c": 6.863, "beta": 105.8}, "sites": [["Ba", "2a", 0, 0, 0], ["Ba", "4i", 0.4002, 0, 0.6017], ["Sr", "4i", 0.1998, 0, 0.8002], ["Ti", "2c", 0, 0, 0.5], ["Ti", "4i", 0.2011, 0, 0.2999], ["Ti", "4i", 0.3979, 0, 0.0995], ["O", "2b", 0, 0.5, 0], ["O", "4f", 0.25, 0.25, 0.5], ["O", "4i", 0.1005, 0, 0.3994], ["O", "4i", 0.2994, 0, 0.1991], ["O", "8j", 0.0523, 0.2476, 0.7002], ["O", "8j", 0.1533, 0.2504, 0.0972]], "relaxed_in": "revPBE+D3", "starting_structure": "a guess, made by putting Sr on some of the Ba sites of a supercell of BaTiO3", "before_relaxation": {"space_group": "C2/m", "cell": {"a": 16.793, "b": 5.598, "c": 6.856, "beta": 105.79}, "sites": [["Ba", "2a", 0, 0, 0], ["Ba", "4i", 0.4, 0, 0.6], ["Sr", "4i", 0.2, 0, 0.8], ["Ti", "2c", 0, 0, 0.5], ["Ti", "4i", 0.2, 0, 0.3], ["Ti", "4i", 0.4, 0, 0.1], ["O", "2b", 0, 0.5, 0], ["O", "4f", 0.25, 0.25, 0.5], ["O", "4i", 0.1, 0, 0.4], ["O", "4i", 0.3, 0, 0.2], ["O", "8j", 0.05, 0.25, 0.7], ["O", "8j", 0.15, 0.25, 0.1]]}}, "values": {"volume_Å3_per_atom": 12.43, "density_g_per_cm3": 5.7, "formation_energy_eV_per_atom": -3.106, "band_gap_eV": 1.87, "least_direct_gap_eV": 1.98, "magnetic_order": "none"}, "notes_on_the_results": {"notes": ["Relaxed Ba₃Sr₂Ti₅O₁₅: space group C2/m, 25 atoms in the primitive cell, 12.43 Å³ per atom, 5.70 g/cm³", "Neighbours: Ba1 and Ba2 have 12 O at 2.79 to 2.85 Å [BaO₁₂ cuboctahedron]. Sr has 12 O (6 at 2.76, 1 at 2.79 and 5 at 2.80 Å) [SrO₁₂ cuboctahedron]. Ti1, Ti2 and Ti3 have 6 O at 1.95 to 2.01 Å [TiO₆ octahedron]. O1 has 2 Ti at 2.01 Å (180° apart) and 4 Ba (2 at 2.79 and 2 at 2.80 Å). O2 and O6 have 2 Ti at 1.97 to 1.98 Å (178 to 180° apart), 2 Ba at 2.80 to 2.85 Å and 2 Sr at 2.76 to 2.80 Å. O3 and O5 have 2 Ti at 1.98 to 1.99 Å (179 to 180° apart), 3 Ba at 2.80 to 2.83 Å and 1 Sr at 2.76 to 2.80 Å. O4 has 2 Ti at 1.95 and 1.96 Å (180° apart), 3 Sr (1 at 2.79 and 2 at 2.80 Å) and 1 Ba at 2.82 Å. The shortest Sr–Ti distance is 3.40 Å, Ba–Ti 3.42 Å, Ti–Ti 3.91 Å, Ba–Ba 3.95 Å, Ba–Sr 3.96 Å and Sr–Sr 3.96 Å.", "Formation energy: −3.106 eV per atom, from bcc Ba (space group Im-3m), fcc Sr (space group Fm-3m), ω-Ti (space group P6/mmm; revPBE+D3 puts this form 19 meV per atom lower than hcp Ti) and O₂ molecules.", "Magnetism: no moments survive from a start with parallel spins.", "Band gap (revPBE+D3): 1.87 eV, indirect, from the zone-boundary point k = (1, 0, −0.5) to Γ. The least direct gap is 1.98 eV, at a point near k = (0.1, 0.06, 0.11). Here k is in the reciprocal axes of the conventional cell."]}, "run_times": {"this_calculation": ["The learned potential PET-MAD, first guess at the structure, which DFT may not use (25 atoms): 16 s on 4 vCPUs (AMD EPYC).", "revPBE+D3 single point (25 atoms, 36 k-points, spin-polarised): 22 s on 4 vCPUs (Intel Xeon).", "revPBE+D3 single point (25 atoms, 144 k-points): 9 s on 16 vCPUs (AMD EPYC).", "revPBE+D3 relaxation (25 atoms, 36 k-points, 4 steps): 7 s on 16 vCPUs (AMD EPYC).", "revPBE+D3 single point with band energies, 2 runs (25 atoms, 36 k-points): 8 s (bands at 86 k-points) and 12 s (bands at 72 k-points) on 16 vCPUs (AMD EPYC).", "revPBE+D3 single point with band energies, 2 runs (25 atoms, 36 k-points): 17 s (bands at 10 k-points) and 23 s (bands at 35 k-points) on 4 vCPUs (Intel Xeon).", "s-dftd3, D3 dispersion energies at several volumes (25 atoms): 1 s on 4 vCPUs (AMD EPYC).", "Together these used 15 vCPU-minutes."]}}